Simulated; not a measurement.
{"material": "Fm-3m YB₁₂(100) on Pca2₁ CoAsS(010)", "family": "metals on semiconductors and insulators", "design": {"substrate": "CoAsS", "film": "YB12", "fit": 1}, "method": "One abrupt interface between two stoichiometric slabs in vacuum, at 0 K, with the film strained to the substrate. Indices are on the axes of each space group's standard setting. Each crystal was relaxed beforehand in r²SCAN+rVV10 in VASP. The learned potential PET-MAD ranked its faces and endings, and with D3 chose the arrangement, and but for magnetic metals and some other magnets set the film's thinning and inner displacements and each slab's far face, which DFT holds as they are. r²SCAN+rVV10 in our DFT code (PAW, 480 eV, dipole correction) relaxed up to 6 Å on each side of the interface, and the same atoms of each slab alone, for up to three pairs of endings. The values are those of the pair with the highest work of separation less the cost of its two cuts, which is the potential's less what the bare slabs gain in DFT. Band edges are those of the unstrained bulk crystals in HSE06, plus any spin–orbit shift from r²SCAN in VASP, lined up by the atoms' potentials in each slab's middle, and followed to the interface along any field there.", "check_against_measurements": {"summary": "The barriers were compared with published measurements on 249 pairs, whatever face was measured and with a pair's two barriers related by its measured gap, and were 0.45 eV off for electrons and 0.53 for holes (root mean square), with the largest misses on wide gaps. Their differences between two substrates under one metal beat predicting none, though for electrons only narrowly without the gaps of over 5 eV, but those between two metals on one substrate didn't: they were 0.44 eV off against 0.38, though 70% of those measured at 0.2 eV or more had the right sign. The works were compared with those of 62 pairs, mostly from liquid drops on ceramics or glass and then raised by 28% (the median by which the solid metals' calculated surface energies exceed their liquids' measured surface tensions), and were 0.76 J/m² too high on average, most of all on nitrides, SiC and diamond, and their differences were worse than predicting none (1.04 against 0.54 J/m²). The dipole is unchecked. Where two metals' barriers were calculated to differ by 0.65 eV or more, the measured difference was typically a third of that, so a ranking of metals is the calculation's, and may not hold in real contacts. The 25 electron barriers that were calculated at 0.6 eV or less, with 1.5 eV or more for holes, were 0.5 eV too low on average. About a fifth of the library was added after this comparison: most of its magnets, ordered alloys and semimetals, every crystal of over 24 atoms, and those with Pr, Nd or a noble gas. Eleven electron barriers with those metals, seven of them Cr's, were then 0.77 eV off, or 0.43 without Cr on BN, which was 2.2 eV too low. Three more were stopped unfinished.", "properties": {"electron barrier": {"bar": "missed, with an error in a change of substrate of 0.63 eV, against a bar of 0.40 and 1.31 for predicting no change", "least_change_taken_as_resolved": "0.65 eV"}, "hole barrier": {"bar": "missed, with an error in a change of substrate of 0.80 eV, against a bar of 0.40 and 1.71 for predicting no change", "least_change_taken_as_resolved": "0.8 eV"}}, "failed": {"a barrier's change between two metals on one substrate": "an error of 0.44 eV, against a bar of 0.40 and 0.38 for predicting no change", "work of separation": "an error in a change of 1.04 J/m², against a bar of 0.45 and 0.54 for predicting no change"}}, "known_limit": "Against measurements of liquid metals on crystals with a gap, this method's works of separation did worse than predicting no change. They are those of ideal, clean faces, and can be many times the measured ones, above all on diamond, SiC and nitrides.", "warnings": ["Nothing tests how far the two crystals would react in time, or whether this interface could be grown. Other faces, endings or oxygen contents can give very different values."], "substrate": {"formula": "CoAsS", "space_group": "Pca2_1", "lattice_lengths_A": [5.544, 5.55, 5.539], "face": "(010)", "cells_in_the_ending": 1, "outer_planes_before_relaxing": "S₂, Co₂ at 0.6 Å, As₂ at 1.3 Å, As₂ at 2.8 Å", "on_the_relaxed_bare_face": "each element's outermost atom lies at a depth of 0.0 Å for S, 0.7 Å for Co and 1.2 Å for As", "hse06_gap_eV": 1.78, "r2scan_rvv10_gap_without_spin_orbit_coupling_eV": 1.12, "spin_orbit_coupling_included": true, "bare_ionisation_energy_eV": 6.12, "bare_electron_affinity_eV": 4.33}, "film": {"formula": "YB12", "space_group": "Fm-3m", "lattice_lengths_A": [7.488, 7.488, 7.488], "face": "(100)", "cells_in_the_ending": 1, "outer_planes_before_relaxing": "YB₄, B₄ at 1.3 Å, B₄ at 2.5 Å", "on_the_relaxed_bare_face": "each element's outermost atom lies at a depth of 0.0 Å for B and 0.1 Å for Y", "note": "The lattice lengths are the unstrained crystal's, and the bare levels the strained film's.", "bare_work_function_eV": 3.6}, "fit": "1 cell of YB₁₂(100) on 1 of CoAsS(010), with [011] along [001], in 30.7 Å² and 87 atoms; the film is strained by +4.7% and +4.6% in the plane and −2.3% along its normal", "values": {"electron_barrier_eV": 0.53, "hole_barrier_eV": 1.25, "work_of_separation_J_per_m2": 1.82, "shortest_distance_across_A": 1.92, "interface_dipole_eV": -1.26}, "standard_errors": {}, "definitions": {"electron_barrier_eV": "The substrate's conduction edge less the Fermi level.", "hole_barrier_eV": "The Fermi level less the substrate's valence edge.", "work_of_separation_J_per_m2": "The energy to part the interface into two relaxed slabs, with the film still strained.", "shortest_distance_across_A": "The shortest distance between an atom of the substrate and one of the film.", "interface_dipole_eV": "How far joining raises the film's levels against the substrate's, from where a common vacuum level puts them."}, "search": ["the learned potential PET-MAD, with D3's dispersion, relaxed 32 placings of 2 pairs of endings, and has a work of separation of 2.22 J/m² for this one", "CoAsS ends, before relaxing and in one cell of its face, in S₂, Co₂ at 0.6 Å, As₂ at 1.3 Å, As₂ at 2.8 Å", "YB₁₂ ends, before relaxing and in one cell of its face, in YB₄, B₄ at 1.3 Å, B₄ at 2.5 Å"], "other_endings": ["in the same DFT with YB₁₂ ending in B₄, B₄ at 1.2 Å, YB₄ at 2.5 Å, which ranks 0.38 J/m² behind: electron barrier 0.90 eV, hole barrier 0.89 eV, dipole +0.15 eV and work of separation 1.47 J/m², with a bare work function of 5.38 eV for YB₁₂ and B–S nearest across (its joined cell's furthest atom, of B, moved 0.37 Å)"], "bonding": "shortest distance across 1.92 Å (B–S, the film's atom first); contacts within 1.17 times their covalent radii and 0.7 Å of both atoms' shortest: B–S 6.5 per nm² at 1.92–1.95 Å, B–Co 3.3 per nm² at 2.26 Å, Y–As 3.3 per nm² at 3.01 Å, Y–Co 3.3 per nm² at 3.11 Å", "structure": {"cell_A": [[5.539, 0.0, 0.0], [0.0, 5.544, 0.0], [0.0, 0.0, 46.08]], "symbols": "S S Co Co As As As As Co Co S S S S Co Co As As As As Co Co S S S S Co Co As As As As Co Co S S S S Co Co As As As As Co Co S S B B B B B B B B Y B B B B B B B B B B B B Y B B B B B B B B B B B B Y B B B B", "substrate_atoms": 48, "positions_from_the_learned_potential_A": [[3.51, 4.84, 7.12], [0.74, 3.47, 7.12], [5.51, 5.44, 7.8], [2.74, 2.87, 7.8], [2.1, 0.67, 8.31], [4.87, 2.1, 8.31], [4.87, 4.87, 9.87], [2.1, 3.44, 9.87], [2.76, 0.04, 10.57], [5.53, 2.73, 10.57], [0.68, 0.66, 11.16], [3.45, 2.11, 11.16], [3.44, 4.89, 12.61], [0.67, 3.43, 12.61], [0.0, 5.52, 13.22], [2.77, 2.8, 13.22], [2.12, 0.66, 13.94], [4.89, 2.11, 13.94], [4.89, 4.88, 15.39], [2.12, 3.44, 15.39], [2.77, 0.03, 16.1], [0.0, 2.74, 16.1], [0.67, 0.65, 16.72], [3.44, 2.12, 16.72], [3.44, 4.89, 18.16], [0.67, 3.43, 18.16], [0.0, 5.52, 18.77], [2.77, 2.8, 18.77], [2.12, 0.66, 19.49], [4.89, 2.11, 19.49], [4.89, 4.88, 20.94], [2.12, 3.44, 20.94], [2.77, 0.03, 21.66], [0.0, 2.74, 21.66], [0.67, 0.65, 22.27], [3.44, 2.12, 22.27], [3.45, 4.88, 23.7], [0.67, 3.43, 23.71], [0.0, 5.5, 24.34], [2.76, 2.82, 24.33], [2.12, 0.67, 24.97], [4.89, 2.11, 25.02], [4.87, 4.84, 26.57], [2.06, 3.5, 26.51], [2.79, 0.07, 27.09], [5.53, 2.74, 27.27], [0.82, 0.77, 27.72], [3.57, 1.99, 27.71], [1.28, 4.83, 38.96], [3.32, 2.79, 38.94], [1.7, 3.2, 38.91], [2.91, 4.42, 38.91], [0.23, 0.34, 38.19], [4.37, 1.75, 38.17], [0.59, 2.09, 37.91], [4.02, 5.53, 37.91], [2.3, 3.82, 36.53], [1.41, 0.99, 36.76], [3.18, 1.05, 36.76], [5.12, 4.71, 36.76], [5.06, 2.94, 36.76], [4.12, 1.99, 35.54], [0.47, 0.11, 35.48], [4.16, 0.12, 35.52], [0.45, 1.96, 35.52], [3.22, 2.89, 34.34], [1.35, 4.76, 34.22], [3.24, 4.74, 34.27], [1.38, 2.88, 34.29], [5.06, 1.05, 33.04], [4.18, 3.79, 33.06], [0.39, 3.77, 33.08], [2.34, 1.93, 33.08], [2.35, 0.18, 33.07], [1.36, 4.74, 31.93], [3.22, 2.88, 31.82], [1.36, 2.86, 31.87], [3.22, 4.74, 31.83], [0.49, 0.1, 30.69], [4.14, 1.99, 30.6], [0.46, 1.96, 30.64], [4.1, 0.13, 30.58], [2.25, 3.77, 29.51], [1.41, 0.94, 29.52], [3.11, 1.08, 29.41], [5.06, 4.53, 29.8], [5.2, 2.96, 29.44]], "relaxed_positions_A": [[3.51, 4.84, 7.12], [0.74, 3.47, 7.12], [5.51, 5.44, 7.8], [2.74, 2.87, 7.8], [2.1, 0.67, 8.31], [4.87, 2.1, 8.31], [4.87, 4.87, 9.87], [2.1, 3.44, 9.87], [2.76, 0.04, 10.57], [5.53, 2.73, 10.57], [0.68, 0.66, 11.16], [3.45, 2.11, 11.16], [3.44, 4.89, 12.61], [0.67, 3.43, 12.61], [0.0, 5.52, 13.22], [2.77, 2.8, 13.22], [2.12, 0.66, 13.94], [4.89, 2.11, 13.94], [4.89, 4.88, 15.39], [2.12, 3.44, 15.39], [2.77, 0.03, 16.1], [0.0, 2.74, 16.1], [0.67, 0.65, 16.72], [3.44, 2.12, 16.72], [3.44, 4.89, 18.16], [0.67, 3.43, 18.16], [0.0, 5.52, 18.77], [2.77, 2.8, 18.77], [2.12, 0.66, 19.49], [4.89, 2.11, 19.49], [4.89, 4.88, 20.94], [2.12, 3.44, 20.94], [2.77, 0.03, 21.66], [0.0, 2.74, 21.66], [0.67, 0.65, 22.27], [3.44, 2.12, 22.27], [3.45, 4.88, 23.69], [0.67, 3.42, 23.71], [0.01, 5.51, 24.34], [2.77, 2.8, 24.33], [2.13, 0.65, 24.97], [4.9, 2.11, 25.04], [4.9, 4.83, 26.56], [2.08, 3.49, 26.53], [2.8, 0.05, 27.07], [5.54, 2.74, 27.26], [0.84, 0.79, 27.7], [3.6, 1.92, 27.74], [1.28, 4.86, 39.02], [3.33, 2.81, 39.01], [1.7, 3.23, 38.98], [2.91, 4.45, 38.97], [0.24, 0.36, 38.25], [4.37, 1.77, 38.23], [0.59, 2.11, 37.98], [4.02, 5.55, 37.98], [2.3, 3.84, 36.59], [1.41, 1.01, 36.82], [3.18, 1.07, 36.82], [5.13, 4.73, 36.82], [5.07, 2.96, 36.83], [4.13, 2.01, 35.61], [0.47, 0.13, 35.54], [4.16, 0.15, 35.58], [0.45, 1.98, 35.59], [3.22, 2.91, 34.4], [1.36, 4.78, 34.28], [3.24, 4.76, 34.33], [1.38, 2.9, 34.35], [5.05, 1.08, 33.07], [4.17, 3.82, 33.12], [0.4, 3.79, 33.13], [2.35, 1.96, 33.13], [2.36, 0.19, 33.12], [1.37, 4.76, 31.97], [3.22, 2.9, 31.87], [1.36, 2.87, 31.92], [3.23, 4.76, 31.87], [0.52, 0.09, 30.72], [4.13, 2.02, 30.65], [0.48, 1.97, 30.67], [4.09, 0.14, 30.62], [2.27, 3.76, 29.53], [1.41, 0.94, 29.53], [3.11, 1.12, 29.45], [5.06, 4.55, 29.86], [5.21, 2.98, 29.48]], "largest_force_eV_per_A": 0.055}, "run_times": ["structure search with the learned potential PET-MAD and D3 (87 atoms): 266 s on 16 vCPUs (AMD EPYC).", "r²SCAN+rVV10 potentials and edges of a bulk crystal in our DFT code (12 atoms): 11 s on 16 vCPUs (Intel Xeon).", "HSE06 band edges of a bulk crystal in our DFT code (12 atoms): 16 s on 16 vCPUs (AMD EPYC).", "r²SCAN+rVV10 relaxation of a slab in our DFT code, 5 runs (39 to 87 atoms): 42 to 370 s each on 16 vCPUs (AMD EPYC, Intel Xeon).", "r²SCAN+rVV10 single point of a slab in our DFT code, 5 runs (39 to 87 atoms): 19 to 204 s each on 16 vCPUs (AMD EPYC)."]}